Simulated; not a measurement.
{"formula": "Ca2VIr3", "space_group": "P6_3/mmc", "property": "plasma frequency and Fermi velocity", "method": {"name": "r²SCAN", "program": "The DFT code and BoltzTraP2 26.3.1", "known_error": "In our tests on 28 metals, its plasma frequencies missed the measured ones by 13% in the median and were mostly too high, most of all in the magnets Fe and FeSn, at 1.7 and 2.6 times the measured."}, "notes": ["BoltzTraP2 interpolated the bands from 1296 irreducible k-points. The sums over the Fermi surface are at 300 K, without spin–orbit coupling. The plasma frequency is Drude's, unscreened. All electrons are taken to have one mean free path λ, which isn't calculated. Correlations that make electrons heavier are left out."], "values": {"plasma_frequency_eV": 3.67, "rms_fermi_velocity_1e5_m_per_s": 3.89, "resistivity_times_mean_free_path_1e-16_ohm_m2": 16.7, "lowest_plasma_frequency_eV": 3.35, "highest_plasma_frequency_eV": 4.24, "resistivity_times_mean_free_path_along_best_axis_1e-16_ohm_m2": 14.1, "resistivity_times_mean_free_path_along_worst_axis_1e-16_ohm_m2": 18.4}, "structure": {"cell": {"a": 5.537, "c": 7.915}, "sites": [["Ca", "4f", "1/3", "2/3", 0.0687], ["V", "2a", 0, 0, 0], ["Ir", "6h", 0.8303, 0.6606, 0.25]], "relaxed_in": "r²SCAN", "starting_structure": "a guess, made by putting other elements into another crystal's structure, and relaxing or resizing it with learned potentials"}, "ground_state": {"method": "r²SCAN", "program": "dft", "energy_above_hull_meV_per_atom": 0, "magnetic_order": "none"}, "notes_on_the_results": {"notes": ["The plasma frequency is 3.35 eV in the ab plane and 4.24 along c, with a root mean square of 3.67. On their own k-mesh, these sums have 0.60 states per eV and atom at the Fermi level.", "The resistivity times λ is 18.4 × 10⁻¹⁶ Ω m² in the ab plane and 14.1 along c, with a harmonic mean of 16.7."]}, "run_times": {"this_property": ["r²SCAN single point with band energies (12 atoms, 245 k-points, bands at 48 k-points): 22 s on 4 vCPUs (AMD EPYC).", "r²SCAN single point with band energies, 9 runs (12 atoms, 245 k-points): from 10 s (bands at 95 k-points) to 30 s (bands at 648 k-points) on 16 vCPUs, summing to 3.4 min.", "BoltzTraP2, band interpolation and Boltzmann transport, 5 runs (12 atoms, 9 bands): from 7 s (95 irreducible k-points) to 24 s (1,296 irreducible k-points) on 4 vCPUs (AMD EPYC), summing to 61 s.", "Together these used 59 vCPU-minutes."]}}